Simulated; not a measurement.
{"subject": "Segregation of Al to the (10-12)[1-210] symmetric tilt boundary of Ru (hcp)", "series": ["Guests at the (10-12)[1-210] symmetric tilt boundary of Ru (hcp), in which the guest changes", "Al at the grain boundaries of Ru (hcp), in which the boundary changes", "Al at the (10-12)[1-210] symmetric tilt boundary of hcp metals, in which the host changes"], "method": "Plane-wave PAW r²SCAN, at a cutoff of 450 eV, with no spin–orbit coupling, zero-point energy or entropy. The periodic cell has 128 sites and one guest for every 0.69 nm² of the boundary, 8.3 Å from its images. Its size is fixed, and its second boundary, whose atoms are held, is 12.7 Å away. The learned potential PET-MAD proposed forms at the boundary from 21 starts. r²SCAN relaxed 6 of those forms, mostly the likeliest to be lowest. The perfect crystal, in a cell of 96 sites, was searched likewise. The starts had the guest both on sites and in holes, and an atom that it replaces goes to the perfect crystal. A guest beside a vacancy wasn't tried, and a large one may lie lower there. Relaxations ran to 0.015 eV/Å, looser than the program's default, on 6 k-points with a Gaussian smearing of 0.25 eV. Each energy is a single point on 36 k-points, at a smearing of 0.15 eV, with a search for lower electronic states, extrapolated to no smearing. In those the program solves a few k-points and interpolates to the rest, which isn't its default, and the search's trials take a coarser mesh. The other cells' meshes are about as dense. The other methods are such single points on r²SCAN's lowest structures, scaled to their own volume of Ru: PBEsol (360 eV, lengths × 0.9954) and RPBE (360 eV, lengths × 1.0116). Neighbours are an element's atoms up to 1.25 times as far as its nearest. A Bader charge is left out where the program warned that the basins are ill-defined. A segregation energy is a form's energy less that of the guest's lowest form in the perfect crystal, so a negative one means that the boundary binds it. Whether the guest would dissolve or precipitate isn't tested.", "known_errors": "In our tests on 14 cases in metals, twice the area moved the lowest segregation energy by 0.04 eV on average (6% of the mean size, and at most 0.20 eV), and the change in the work of separation by 0.05 eV on average (5% of the mean size, and at most 0.39 eV). Harder searches on other potentials found a form over 0.05 eV lower, in the bulk or at the boundary, in none of 40 random cases, and on the faces in 1 of 40.", "lab_check": "This sort missed its lab check, of segregation energies in metals. Differences between guests' enthalpies in one metal were off by 0.43 eV, or 139% of their measured size. The median of three of our higher-energy boundaries stood for a polycrystal. Ours is the lowest site's energy at 0 K, while a measurement is made hot, and averages over many sites.", "clean_boundary": {"method": "r²SCAN", "crystal": "hcp", "disorientation_deg": 84.59, "energy_J_m2": 0.97, "excess_volume_A": 0.09, "work_of_separation_J_m2": 5.69, "roomiest_hole_radius_A": 1.89, "roomiest_hole_radius_in_the_bulk_A": 1.89, "repeat_in_coincidence_cells": 1, "found_by": "A search of 2,447 trials on interatomic potentials, ranked by the learned PET-MAD, varied the grains' slide, the boundary's number of atoms and its repeat, at the crystal's composition. r²SCAN relaxed the lowest candidates, and this is the lowest of those that ended soundly, or the simplest that ties with it."}, "in_the_perfect_crystal": [{"form": "in place of Ru", "r²SCAN": {"site_without_the_guest": {"neighbours": "12 Ru at a mean 2.67 Å", "Voronoi_volume_A3": 13.5}, "guest_to_neighbours_A": {"Ru": [2.67, 2.67, 2.67, 2.67, 2.67, 2.67, 2.72, 2.72, 2.72, 2.72, 2.72, 2.72]}, "guest_Voronoi_volume_A3": 13.8, "largest_move_of_the_host_A": 0.03, "guest_Bader_charge_e": 2.05}}], "at_the_boundary": [{"form": "in place of Ru, on the plane (the tightest site)", "such_places_per_nm2": 5.84, "r²SCAN": {"site_without_the_guest": {"neighbours": "11 Ru at a mean 2.61 Å", "Voronoi_volume_A3": 12.9}, "guest_to_neighbours_A": {"Ru": [2.54, 2.54, 2.54, 2.54, 2.6, 2.6, 2.6, 2.6, 2.67, 2.76, 2.76]}, "guest_Voronoi_volume_A3": 13.0, "largest_move_of_the_host_A": 0.06, "guest_Bader_charge_e": 2.12, "segregation_energy_eV": -0.59}}, {"form": "in place of Ru, 1.3 Å from the plane", "such_places_per_nm2": 11.68, "r²SCAN": {"site_without_the_guest": {"neighbours": "12 Ru at a mean 2.68 Å", "Voronoi_volume_A3": 13.6}, "guest_to_neighbours_A": {"Ru": [2.62, 2.62, 2.66, 2.66, 2.68, 2.71, 2.71, 2.73, 2.73, 2.74, 2.74, 2.9]}, "guest_Voronoi_volume_A3": 14.0, "largest_move_of_the_host_A": 0.09, "guest_Bader_charge_e": 2.02}}, {"form": "in place of Ru, 1.9 Å from the plane", "such_places_per_nm2": 11.68, "r²SCAN": {"site_without_the_guest": {"neighbours": "12 Ru at a mean 2.69 Å", "Voronoi_volume_A3": 13.6}, "guest_to_neighbours_A": {"Ru": [2.54, 2.54, 2.58, 2.58, 2.6, 2.71, 2.71, 2.72, 2.72, 2.91, 2.96, 2.96]}, "guest_Voronoi_volume_A3": 13.9, "largest_move_of_the_host_A": 0.06, "guest_Bader_charge_e": 2.05}}, {"form": "in place of Ru, 2.9 Å from the plane", "such_places_per_nm2": 11.68, "r²SCAN": {"site_without_the_guest": {"neighbours": "12 Ru at a mean 2.68 Å", "Voronoi_volume_A3": 13.6}, "guest_to_neighbours_A": {"Ru": [2.59, 2.59, 2.64, 2.66, 2.66, 2.66, 2.66, 2.73, 2.73, 2.77, 2.77, 3.02]}, "guest_Voronoi_volume_A3": 13.9, "largest_move_of_the_host_A": 0.09}}, {"form": "in place of Ru, 3.4 Å from the plane", "such_places_per_nm2": 11.68, "r²SCAN": {"site_without_the_guest": {"neighbours": "12 Ru at a mean 2.68 Å", "Voronoi_volume_A3": 13.6}, "guest_to_neighbours_A": {"Ru": [2.64, 2.67, 2.68, 2.69, 2.69, 2.7, 2.72, 2.72, 2.72, 2.72, 2.74, 2.74]}, "guest_Voronoi_volume_A3": 14.0, "largest_move_of_the_host_A": 0.06, "guest_Bader_charge_e": 2.04}}, {"form": "in place of Ru, on the plane (the roomiest site)", "such_places_per_nm2": 5.84, "r²SCAN": {"site_without_the_guest": {"neighbours": "13 Ru at a mean 2.79 Å", "Voronoi_volume_A3": 14.8}, "guest_to_neighbours_A": {"Ru": [2.59, 2.68, 2.68, 2.71, 2.71, 2.71, 2.71, 2.95, 2.95, 2.95, 2.95, 2.97, 2.97]}, "guest_Voronoi_volume_A3": 15.1, "largest_move_of_the_host_A": 0.07, "guest_Bader_charge_e": 1.88}}], "lowest_form": {"segregation_energy_eV": {"r²SCAN": -0.59, "PBEsol": -0.61, "RPBE": -0.54}, "agreement": "The methods agree on the sign. In r²SCAN, PBEsol and RPBE the boundary binds the guest. They span 0.07 eV, or 11% of the largest."}, "cohesion": {"method": "The cell is parted at the weakest cut that was found for the clean boundary (others may be as weak) by 13 Å of vacuum, with a dipole correction, and relaxed. The change in the work of separation is the guest's energy on the faces less that in its lowest form at the boundary (Rice and Wang's measure), so a positive one strengthens it and a negative one embrittles it. This is ideal brittle parting, with no plasticity, and it matters only as far as the guest gathers there. r²SCAN relaxed 3 of the potential's forms on the faces.", "lab_check": "This sort passed its lab check, of the sign of a guest's effect on cohesion in metals. Most of those measurements are loose, and the size of the change is unchecked.", "with_the_guest_in_its_lowest_form_on_or_just_under_either_face": {"form": "added, 0.5 Å beyond the outermost plane of a face", "r²SCAN": {"guest_to_neighbours_A": {"Ru": [2.54, 2.54, 2.58, 2.58, 2.64]}, "largest_move_of_the_host_A": 0.06, "guest_Bader_charge_e": 1.36, "change_in_work_function_eV": -0.11, "segregation_energy_eV": -1.17}, "change_in_work_of_separation_eV_per_guest": {"r²SCAN": -0.57, "PBEsol": -0.69, "RPBE": -0.43}, "at_this_coverage": {"r²SCAN": {"J_m2": -0.13, "percent_of_the_clean_work": -2.3}}, "agreement": "The methods agree on the sign. In r²SCAN, PBEsol and RPBE it lowers the work of separation of the boundary. They span 0.26 eV, or 38% of the largest."}, "with_the_guest_left_where_that_cut_finds_it": {"form": "in place of Ru, 0.8 Å beneath the outermost plane of a face, though open to the vacuum", "r²SCAN": {"site_without_the_guest": {"neighbours": "9 Ru at a mean 2.64 Å"}, "guest_to_neighbours_A": {"Ru": [2.6, 2.6, 2.69, 2.69, 2.7, 2.73, 2.74, 2.75, 2.76]}, "largest_move_of_the_host_A": 0.05, "guest_Bader_charge_e": 1.71, "change_in_work_function_eV": -0.08, "segregation_energy_eV": -0.85}, "change_in_work_of_separation_eV_per_guest": {"r²SCAN": -0.25, "PBEsol": -0.33, "RPBE": -0.23}, "at_this_coverage": {"r²SCAN": {"J_m2": -0.06, "percent_of_the_clean_work": -1.0}}, "agreement": "The methods agree on the sign. In r²SCAN, PBEsol and RPBE it lowers the work of this parting, which isn't the easiest. They span 0.10 eV, or 30% of the largest."}}, "structure": {"about": "The lowest form at the boundary, relaxed in r²SCAN, in Å, from the guest outwards. The boundary is normal to z.", "cell": [[5.408, 6.333, 0.0], [-5.408, 6.333, 0.0], [0.0, 0.0, 25.388]], "atoms": "Al 0.00 0.00 0.00; Ru 1.34 0.95 -1.94; Ru -1.34 0.95 1.93; Ru 1.34 0.95 1.93; Ru -1.35 0.95 -1.94; Ru 1.36 -1.78 -1.32; Ru -1.36 -1.78 -1.32; Ru 1.36 -1.78 1.32; Ru -1.36 -1.78 1.32; Ru 0.00 2.67 0.00; Ru -2.76 0.08 0.00; Ru 2.76 0.08 0.00; Ru 0.00 -0.79 3.41; Ru 0.00 -0.79 -3.42; Ru 0.00 -3.66 -0.01; Ru -2.69 2.66 0.00; Ru 2.69 2.66 0.00; Ru 0.00 2.94 -2.90; Ru 0.00 2.94 2.90; Ru 2.70 -0.81 3.43; Ru -2.70 -0.81 3.43; Ru 2.70 -0.81 -3.43; Ru -2.70 -0.81 -3.43; Ru 0.00 -3.37 -2.91; Ru 0.00 -3.37 2.92; Ru 4.06 0.96 -1.96; Ru 4.06 0.96 1.96; Ru -4.07 0.96 -1.96; Ru -4.07 0.96 1.96; Ru 1.35 1.19 4.52; Ru -1.35 1.19 4.52; Ru 1.35 1.19 -4.52; Ru -1.35 1.19 -4.52; Ru -1.35 4.56 1.31; Ru 1.35 4.56 1.31; Ru -1.35 4.56 -1.31; Ru 1.35 4.56 -1.31; Ru 2.70 2.95 -2.91; Ru 2.70 2.95 2.91; Ru -2.71 2.95 2.91; Ru -2.71 2.95 -2.91; Ru 1.35 -2.55 5.02; Ru -1.36 -2.55 5.02; Ru 1.35 -2.55 -5.03; Ru -1.36 -2.55 -5.02; Ru 0.00 -0.55 -6.06; Ru 0.00 -0.54 6.06; Ru 4.05 1.18 4.53; Ru 4.05 1.19 -4.53; Ru -4.06 1.19 -4.53; Ru -4.06 1.18 4.53; Ru 0.00 -6.26 0.00; Ru 1.35 3.78 -5.02; Ru 1.35 3.78 5.02; Ru -1.35 3.78 -5.02; Ru -1.35 3.78 5.02; Ru 0.00 5.52 3.44; Ru 0.00 5.52 -3.45; Ru 2.70 -0.54 -6.07; Ru 2.70 -0.54 6.07; Ru -2.71 -0.54 -6.07; Ru -2.71 -0.54 6.07; Ru 0.00 2.05 6.60; Ru 0.00 2.05 -6.60; Ru 2.70 2.06 6.61; Ru -2.71 2.06 6.61; Ru 2.70 2.06 -6.62; Ru -2.71 2.06 -6.62; Ru 0.00 -4.27 6.61; Ru 0.00 -4.27 -6.62; Ru 1.35 -2.26 7.66; Ru 1.35 -2.26 -7.67; Ru -1.35 -2.26 7.66; Ru -1.35 -2.26 -7.67; Ru 1.35 0.33 8.16; Ru -1.35 0.33 8.16; Ru 1.35 0.33 -8.16; Ru -1.35 0.33 -8.16; Ru 0.00 5.79 -6.07; Ru 0.00 5.79 6.07; Ru 1.35 4.07 7.67; Ru -1.35 4.07 7.67; Ru 1.35 4.07 -7.67; Ru -1.35 4.07 -7.67; Ru 4.05 0.33 8.16; Ru 4.05 0.33 -8.16; Ru -4.06 0.33 8.16; Ru -4.06 0.33 -8.16; Ru 0.00 2.32 -9.24; Ru 0.00 2.32 9.25; Ru 0.00 -1.43 9.77; Ru 0.00 -1.43 -9.77; Ru 2.70 2.32 -9.25; Ru 2.70 2.32 9.25; Ru -2.71 2.32 -9.25; Ru -2.71 2.32 9.25; Ru 0.00 -4.02 -9.25; Ru 0.00 -4.02 9.25; Ru 2.70 -1.43 9.77; Ru -2.71 -1.43 9.77; Ru 2.70 -1.43 -9.77; Ru -2.71 -1.43 -9.77; Ru 1.35 0.56 10.74; Ru -1.35 0.56 10.74; Ru 1.35 0.56 -10.74; Ru -1.35 0.56 -10.74; Ru 0.00 4.90 9.77; Ru 0.00 4.90 -9.77; Ru 4.05 0.56 10.74; Ru 4.05 0.56 -10.74; Ru -4.06 0.56 10.74; Ru -4.06 0.56 -10.74; Ru 1.35 -3.04 11.38; Ru -1.35 -3.04 11.38; Ru 1.35 -3.04 -11.39; Ru -1.35 -3.04 -11.39; Ru 1.35 3.30 11.38; Ru -1.35 3.30 11.38; Ru 1.35 3.30 -11.39; Ru -1.35 3.30 -11.39; Ru 0.00 -1.15 12.69; Ru 0.00 1.44 12.69; Ru 2.70 -1.15 12.69; Ru -2.71 -1.15 12.69; Ru 2.70 1.44 12.69; Ru -2.71 1.44 12.69; Ru 0.00 -4.89 12.69; Ru 0.00 5.19 12.69"}, "run_times": ["relaxations with the learned potential PET-MAD, which propose the guest's sites, 3 runs (96 to 128 atoms): 134 to 189 s each on 16 vCPUs (AMD EPYC).", "r²SCAN relaxation, 12 runs (96 to 128 atoms): 79 to 445 s each on 8 vCPUs (AMD EPYC).", "r²SCAN single point, with a search for lower electronic states, in the DFT code, 2 runs (96 atoms): 659 to 691 s each on 8 vCPUs (AMD EPYC).", "PBEsol stresses of the perfect crystal, for its lattice, in the DFT code (2 atoms): 13 s on 16 vCPUs (AMD EPYC).", "PBEsol single point, with a search for lower electronic states, in the DFT code, 2 runs (96 atoms): 295 to 441 s each on 8 vCPUs (AMD EPYC).", "RPBE stresses of the perfect crystal, for its lattice, in the DFT code (2 atoms): 13 s on 16 vCPUs (AMD EPYC).", "RPBE single point, with a search for lower electronic states, in the DFT code, 2 runs (96 atoms): 255 to 530 s each on 8 vCPUs (AMD EPYC).", "r²SCAN single point, with a search for lower electronic states, in the DFT code (128 atoms): 493 s on 16 vCPUs (AMD EPYC).", "r²SCAN single point, with a search for lower electronic states, in the DFT code, 9 runs (128 to 129 atoms): 38 to 66 s each on one H200.", "PBEsol single point, with a search for lower electronic states, in the DFT code, 5 runs (128 to 129 atoms): 20 to 28 s each on one H200.", "RPBE single point, with a search for lower electronic states, in the DFT code, 5 runs (128 to 129 atoms): 20 to 32 s each on one H200.", "r²SCAN relaxation, 4 runs (128 to 129 atoms): 13 to 18 s each on one H200.", "r²SCAN single point, with a search for lower electronic states, in the DFT code (128 atoms): 70 s on one H100."]}